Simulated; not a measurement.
{"subject": "Diffusion of B as an interstitial along the Σ5 (210)[001] symmetric tilt boundary of RuAl (CsCl type)", "series": ["Interstitials diffusing along the Σ5 (210)[001] symmetric tilt boundary of RuAl (CsCl type), in which the moving element changes", "Diffusion of B as an interstitial along grain boundaries of RuAl (CsCl type), in which the boundary changes"], "method": "Plane-wave PAW r²SCAN, at a cutoff of 450 eV, with no spin–orbit coupling, zero-point energy, tunnelling or entropy. The periodic cell has 204 sites and one defect, 8.9 Å from its images. Its size is fixed, as are the atoms at its second boundary, 11.6 Å away. The perfect crystal's cell has 128 sites, and meshes that are about as dense. A learned potential proposed the defect's forms and the hops between them, some of several atoms at once, within about 4.5 Å of the boundary. An optimiser of ours then relaxed on r²SCAN's forces the forms that might be lowest, and the forms and saddles of the lowest routes, aiming at 0.03 eV/Å, on 3 k-points and with a Gaussian smearing of 0.25 eV. Those runs had no spin. Hops in which atoms pass from site to site in a ring round the cell, or that take an antisite about half its width from the rest of the defect, were left out. Each relaxed hop was traced from end to end, in steps that move no atom by more than about 1 Å, so a short one may have no points but its ends and its top. No frequencies were calculated. Each energy is a single point on 20 k-points, with a search for lower electronic states, extrapolated from a smearing of 0.15 eV. There the program solves a few k-points and interpolates to the rest, and the search's trials take a coarser mesh. The other methods are such single points on r²SCAN's deciding structures, on 20 k-points, scaled to their own volume of RuAl: PBEsol (360 eV, lengths × 0.9975) and RPBE (360 eV, lengths × 1.0131). Lengths, charges and moments are r²SCAN's. A route is a chain of hops that carries B on without end, at least partly along the named direction, and its migration barrier is its highest point over that defect's lowest form. Each migration barrier counts from the lowest state in its own cell, so where the boundary binds the mover it can have a higher one than the crystal and still carry more.", "known_errors": "In random cases without a gap, a second search, twice as hard and on another potential, changed the easiest direction's value by 0.03 eV on average (2% of the mean value), and by over 0.1 eV in 4 of 32, and the other direction's by 0.02 eV on average (1% of the mean value), and by over 0.1 eV in 3 of 32. In tests, mostly of metals' grain boundaries, a new search in a cell of about twice the area changed the easiest direction's value by 0.15 eV on average (8% of the mean value), and by over 0.1 eV in 7 of 12, and the other direction's by 0.13 eV on average (6% of the mean value), and by over 0.1 eV in 3 of 11. One ordered boundary or interface at 0 K isn't a real one, which is more disordered and has many routes.", "lab_check": "Too few measurements could be compared to pass or fail our migration barriers in conducting compounds. The mean error of r²SCAN was 1.56 eV for 3 loosely measured activation energies of guests in films of TiN (205% of their size, with all of ours too high). Such measurements disagree widely, and a film may have open gaps between its grains.", "clean_boundary": {"method": "r²SCAN", "crystal": "CsCl type", "sigma": 5, "disorientation_deg": 36.87, "energy_J_m2": 1.198, "excess_volume_A": 0.22, "work_of_separation_J_m2": 3.83, "roomiest_hole_radius_A": 2.08, "roomiest_hole_radius_in_the_bulk_A": 1.67, "repeat_in_coincidence_cells": 2, "found_by": "A search of 1,671 trials on interatomic potentials, ranked by the learned PET-MAD, varied the grains' slide, the boundary's number of atoms and its repeat, at the crystal's composition. r²SCAN relaxed the lowest candidates, and this is the lowest of those that ended soundly, or the simplest that ties with it."}, "in_the_perfect_crystal": [{"defect": "B as an interstitial", "searched": {"PET-MAD": {"starts": 23, "forms": 2, "paths": 13}, "r²SCAN": {"forms": 1, "paths": 1, "further_tops_looked_at": 1}}, "forms": [{"form": "A", "B": {"neighbours_A": {"Al": [1.97, 1.97], "Ru": [2.04, 2.04, 2.04, 2.04]}, "next_atom_beyond_those_A": 3.35, "Voronoi_volume_A3": 8.2, "Bader_charge_e": -1.06}, "over_the_lowest_form_eV": {"r²SCAN": 0.0}}], "main_hops": [{"hop": 1, "between_forms": ["A", "A"], "atoms_that_move_A": [["B", 2.11]], "B_at_the_top": {"neighbours_A": {"Ru": [1.83, 2.1, 2.36, 2.37], "Al": [1.92, 2.43, 2.43]}, "next_atom_beyond_those_A": 2.8, "Voronoi_volume_A3": 9.4, "Bader_charge_e": -0.55}, "top_over_its_two_ends_eV": {"r²SCAN": [1.38, 1.38]}, "top_over_the_lowest_form_eV": {"r²SCAN": 1.38}}], "lowest_route_in_any_direction": {"hops_in_a_repeat": 2, "repeat_A": 2.98, "highest_hop": 1, "migration_barrier_eV": {"r²SCAN": 1.38, "PBEsol": 1.37, "RPBE": 1.29}}}], "at_the_boundary": [{"defect": "B as an interstitial", "searched": {"PET-MAD": {"starts": 224, "forms": 56, "paths": 297}, "r²SCAN": {"forms": 14, "paths": 11, "further_tops_looked_at": 6}}, "forms": [{"form": "A", "B": {"height_A": 0.15, "neighbours_A": {"Ru": [2.03, 2.03, 2.28, 2.33, 2.37], "Al": [2.28, 2.28]}, "next_atom_beyond_those_A": 2.79, "Voronoi_volume_A3": 9.8}, "over_the_lowest_form_eV": {"r²SCAN": 0.0}}, {"form": "B", "B": {"height_A": 0.95, "neighbours_A": {"Ru": [1.95, 1.97, 2.1, 2.1], "Al": [2.3, 2.3]}, "next_atom_beyond_those_A": 3.16, "Voronoi_volume_A3": 9.7}, "over_the_lowest_form_eV": {"r²SCAN": 0.23}}, {"form": "C", "B": {"height_A": 0.91, "neighbours_A": {"Ru": [1.91, 2.11, 2.11, 2.27, 2.28], "Al": [2.06]}, "next_atom_beyond_those_A": 2.84, "Voronoi_volume_A3": 9.5}, "over_the_lowest_form_eV": {"r²SCAN": 0.58}}, {"form": "D", "B": {"height_A": 3.33, "neighbours_A": {"Ru": [2.01, 2.01, 2.11, 2.12], "Al": [2.04, 2.06]}, "next_atom_beyond_those_A": 3.26, "Voronoi_volume_A3": 8.9}, "over_the_lowest_form_eV": {"r²SCAN": 0.77}}, {"form": "E", "B": {"height_A": 4.79, "neighbours_A": {"Al": [1.95, 1.95], "Ru": [1.99, 2.01, 2.09, 2.16]}, "next_atom_beyond_those_A": 3.3, "Voronoi_volume_A3": 8.3}, "over_the_lowest_form_eV": {"r²SCAN": 1.46}}, {"form": "F", "B": {"height_A": 3.47, "neighbours_A": {"Al": [1.95, 1.95], "Ru": [2.02, 2.05, 2.05, 2.08]}, "next_atom_beyond_those_A": 3.28, "Voronoi_volume_A3": 8.2}, "over_the_lowest_form_eV": {"r²SCAN": 1.62}}, {"form": "G", "B": {"height_A": 4.79, "neighbours_A": {"Al": [1.95, 1.96], "Ru": [2.04, 2.04, 2.06, 2.06]}, "next_atom_beyond_those_A": 3.32, "Voronoi_volume_A3": 8.2}, "over_the_lowest_form_eV": {"r²SCAN": 1.66}}, {"form": "H", "B": {"height_A": 1.99, "neighbours_A": {"Al": [2.0, 2.02], "Ru": [2.02, 2.03, 2.1, 2.11]}, "next_atom_beyond_those_A": 2.89, "Voronoi_volume_A3": 8.8}, "atoms_between_sites": ["Al", "B"], "host_atoms_well_off_their_sites": 1, "over_the_lowest_form_eV": {"r²SCAN": 1.77}}, {"form": "I", "B": {"height_A": 3.54, "neighbours_A": {"Al": [1.94, 1.94], "Ru": [2.0, 2.04, 2.04, 2.06]}, "next_atom_beyond_those_A": 3.29, "Voronoi_volume_A3": 8.0}, "over_the_lowest_form_eV": {"r²SCAN": 1.88}}], "main_hops": [{"hop": 1, "between_forms": ["B", "C"], "atoms_that_move_A": [["B", 1.51]], "B_at_the_top": {"height_A": 0.81, "neighbours_A": {"Ru": [1.98, 1.99, 2.13, 2.3], "Al": [2.12]}, "next_atom_beyond_those_A": 2.77, "Voronoi_volume_A3": 10.1}, "top_over_its_two_ends_eV": {"r²SCAN": [0.55, 0.2]}, "top_over_the_lowest_form_eV": {"r²SCAN": 0.78}}, {"hop": 2, "between_forms": ["E", "I"], "atoms_that_move_A": [["B", 2.95]], "B_at_the_top": {"height_A": 3.58, "neighbours_A": {"Ru": [1.91, 1.95, 2.21], "Al": [2.04, 2.04]}, "next_atom_beyond_those_A": 2.67, "Voronoi_volume_A3": 9.3}, "top_over_its_two_ends_eV": {"r²SCAN": [1.01, 0.59]}, "top_over_the_lowest_form_eV": {"r²SCAN": 2.47}}, {"hop": 3, "between_forms": ["G", "I"], "atoms_that_move_A": [["B", 2.05]], "B_at_the_top": {"height_A": 3.94, "neighbours_A": {"Ru": [1.85, 2.04, 2.12], "Al": [1.96, 2.23]}, "next_atom_beyond_those_A": 2.51, "Voronoi_volume_A3": 9.2}, "top_over_its_two_ends_eV": {"r²SCAN": [0.87, 0.64]}, "top_over_the_lowest_form_eV": {"r²SCAN": 2.53}}, {"hop": 4, "between_forms": ["E", "D"], "atoms_that_move_A": [["B", 2.22]], "B_at_the_top": {"height_A": 3.68, "neighbours_A": {"Ru": [1.87, 2.07], "Al": [1.95]}, "next_atom_beyond_those_A": 2.34, "Voronoi_volume_A3": 9.7}, "top_over_its_two_ends_eV": {"r²SCAN": [1.1, 1.8]}, "top_over_the_lowest_form_eV": {"r²SCAN": 2.57}}, {"hop": 5, "between_forms": ["H", "F"], "atoms_that_move_A": [["B", 2.21]], "B_at_the_top": {"height_A": 3.27, "neighbours_A": {"Ru": [1.84, 2.12, 2.22], "Al": [1.93]}, "next_atom_beyond_those_A": 2.41, "Voronoi_volume_A3": 9.3}, "top_over_its_two_ends_eV": {"r²SCAN": [0.85, 1.0]}, "top_over_the_lowest_form_eV": {"r²SCAN": 2.62}}], "lowest_route_along_[001]": {"hops_in_a_repeat": 2, "repeat_A": {"[001]": 2.98, "[1-20]": 0.0}, "highest_hop": 1, "migration_barrier_eV": {"r²SCAN": 0.78, "PBEsol": 0.89, "RPBE": 0.72}}, "lowest_route_along_[1-20]": {"hops_in_a_repeat": 10, "repeat_A": {"[001]": 8.95, "[1-20]": 13.34}, "highest_hop": 5, "migration_barrier_eV": {"r²SCAN": 2.62, "PBEsol": 2.7, "RPBE": 2.45}}}], "result": {"in the perfect crystal": {"migration_barrier_eV": {"r²SCAN": 1.38, "PBEsol": 1.37, "RPBE": 1.29}}, "along [001]": {"migration_barrier_eV": {"r²SCAN": 0.78, "PBEsol": 0.89, "RPBE": 0.72}}, "along [1-20]": {"migration_barrier_eV": {"r²SCAN": 2.62, "PBEsol": 2.7, "RPBE": 2.45}}, "segregation_energy_eV_negative_if_bound": {"r²SCAN": -1.2, "PBEsol": -1.34, "RPBE": -1.14}, "easiest_top_over_the_lowest_state_in_the_perfect_crystal_eV": {"r²SCAN": -0.42, "PBEsol": -0.46, "RPBE": -0.42}, "easiest_direction_less_the_perfect_crystal_eV": {"r²SCAN": -0.6, "PBEsol": -0.48, "RPBE": -0.57}, "agreement": "The methods agree on the sign. In r²SCAN, PBEsol and RPBE the migration barrier is lower along the boundary. They span 0.12 eV, or 20% of the largest.", "with_the_segregation_energy_counted": {"about": "That difference plus the segregation energy is the change in the activation energy of the flux that this defect carries, while it's dilute and in equilibrium with the perfect crystal. A strongly bound one soon fills its sites, and then gains less. Another defect may carry more.", "easiest_direction_less_the_perfect_crystal_eV": {"r²SCAN": -1.8, "PBEsol": -1.83, "RPBE": -1.71}, "agreement": "The methods agree on the sign. In r²SCAN, PBEsol and RPBE that flux has a lower activation energy along the boundary. They span 0.12 eV, or 7% of the largest."}, "log10_rates": {"about": "The common logarithm of (kT/h) exp(−E/kT), per second, with that migration barrier as E. The prefactor is assumed, and entropies and correlation are left out, so it may be off by a few powers of ten. It's for a defect that is already there.", "at_100_C": {"easiest direction": {"r²SCAN": 2.4, "PBEsol": 0.9, "RPBE": 3.2, "spread": 2.3}, "perfect crystal": {"r²SCAN": -5.7, "PBEsol": -5.6, "RPBE": -4.5, "spread": 1.2}}, "at_400_C": {"easiest direction": {"r²SCAN": 7.3, "PBEsol": 6.5, "RPBE": 7.8, "spread": 1.3}, "perfect crystal": {"r²SCAN": 2.8, "PBEsol": 2.9, "RPBE": 3.5, "spread": 0.7}}}}, "structures": {"of": "B as an interstitial, at the boundary, relaxed in r²SCAN", "cell_A": [[8.9491, 0.0, 0.0], [0.0, 13.3405, 0.0], [0.0, 0.0, 23.1187]], "boundary_at_z_A": 11.56, "symbols": "Ru Al Al Ru Al Al Ru Al Ru Ru Al Ru Ru Al Al Ru Al Al Ru Al Ru Ru Al Ru Ru Al Al Ru Al Al Ru Al Ru Ru Al Ru Ru Al Al Ru Ru Al Al Ru Ru Al Al Ru Ru Al Al Ru Ru Al Al Ru Ru Al Al Ru Ru Al Ru Ru Al Al Ru Al Al Ru Ru Al Al Ru Ru Al Al Ru Ru Al Al Ru Ru Al Al Ru Ru Al Al Ru Ru Al Ru Al Al Ru Ru Al Al Ru Ru Al Al Ru Ru Al Al Ru Ru Al Al Ru Ru Al Al Ru Ru Al Ru Ru Al Al Ru Al Al Ru Ru Al Al Ru Ru Al Al Ru Ru Al Al Ru Ru Al Al Ru Ru Al Al Ru Ru Al Ru Al Al Ru Ru Al Al Ru Ru Al Al Ru Ru Al Al Ru Ru Al Al Ru Ru Al Al Ru Ru Al Ru Ru Al Al Ru Al Al Ru Ru Al Al Ru Ru Al Al Ru Ru Al Al Ru Ru Al Al Ru Ru Al Al Ru Ru Al B", "lowest_form_A": [[0.0, 10.87, 0.19], [1.49, 8.79, 0.24], [1.49, 2.02, 0.32], [0.0, 4.01, 0.53], [1.49, 5.8, 1.63], [1.49, 12.46, 1.63], [0.0, 7.88, 1.98], [1.49, 3.63, 21.25], [0.0, 8.16, 21.51], [0.0, 1.5, 21.61], [1.49, 12.79, 22.15], [1.49, 6.19, 22.34], [2.98, 10.87, 0.19], [4.47, 8.79, 0.24], [4.47, 2.02, 0.32], [2.98, 4.01, 0.53], [4.47, 5.8, 1.63], [4.47, 12.46, 1.63], [2.98, 7.88, 1.98], [4.47, 3.63, 21.25], [2.98, 8.16, 21.51], [2.98, 1.5, 21.61], [4.47, 12.79, 22.15], [4.47, 6.19, 22.34], [5.97, 10.87, 0.19], [7.46, 8.79, 0.24], [7.46, 2.02, 0.32], [5.97, 4.01, 0.53], [7.46, 5.8, 1.63], [7.46, 12.46, 1.63], [5.97, 7.88, 1.98], [7.46, 3.63, 21.25], [5.97, 8.16, 21.51], [5.97, 1.5, 21.61], [7.46, 12.79, 22.15], [7.46, 6.19, 22.34], [0.0, 1.17, 2.05], [1.49, 3.22, 2.71], [1.49, 9.86, 2.73], [0.0, 11.8, 3.46], [0.0, 5.17, 3.47], [1.49, 7.2, 4.06], [1.49, 0.49, 4.09], [0.0, 2.49, 4.71], [0.0, 9.17, 4.72], [1.48, 4.46, 5.45], [1.49, 11.12, 5.52], [0.0, 6.51, 6.06], [0.0, 13.14, 6.08], [1.49, 1.82, 6.7], [1.46, 8.5, 6.72], [0.0, 3.8, 7.45], [0.0, 10.42, 7.54], [1.46, 5.84, 7.99], [1.5, 12.48, 8.03], [0.0, 1.16, 8.72], [0.0, 7.8, 8.91], [1.46, 3.09, 9.46], [1.53, 9.71, 9.65], [0.0, 5.25, 10.02], [0.0, 11.83, 10.04], [1.48, 0.54, 10.59], [1.8, 7.17, 10.82], [0.0, 2.47, 11.75], [1.53, 4.52, 11.8], [1.48, 11.3, 11.88], [0.0, 9.2, 11.97], [1.55, 7.55, 13.23], [1.49, 0.87, 13.19], [-0.0, 5.48, 13.53], [0.0, 12.15, 13.62], [1.51, 10.12, 14.29], [1.49, 3.47, 14.3], [-0.0, 1.53, 15.02], [0.0, 8.18, 15.02], [1.49, 6.14, 15.62], [1.49, 12.84, 15.66], [0.0, 10.85, 16.26], [0.0, 4.16, 16.29], [1.49, 8.88, 17.02], [1.49, 2.22, 17.08], [0.0, 6.83, 17.61], [0.0, 0.2, 17.64], [1.49, 11.52, 18.26], [1.49, 4.84, 18.27], [0.0, 9.54, 19.0], [0.0, 2.94, 19.11], [1.49, 7.52, 19.53], [1.49, 0.86, 19.6], [0.0, 12.17, 20.29], [0.0, 5.55, 20.36], [1.49, 10.26, 21.02], [2.98, 1.17, 2.05], [4.47, 3.22, 2.71], [4.47, 9.86, 2.74], [2.98, 11.8, 3.46], [2.98, 5.17, 3.46], [4.47, 7.2, 4.06], [4.47, 0.49, 4.09], [2.98, 2.49, 4.7], [2.97, 9.17, 4.72], [4.47, 4.46, 5.45], [4.47, 11.11, 5.51], [2.97, 6.5, 6.04], [2.98, 13.14, 6.08], [4.47, 1.82, 6.7], [4.47, 8.5, 6.66], [2.98, 3.8, 7.43], [2.99, 10.4, 7.54], [4.47, 5.8, 7.92], [4.47, 12.48, 8.04], [2.97, 1.16, 8.72], [3.02, 7.79, 8.72], [4.47, 3.04, 9.44], [4.47, 9.72, 9.68], [3.01, 5.15, 9.91], [2.98, 11.84, 10.05], [4.47, 0.54, 10.58], [4.47, 7.14, 10.73], [2.98, 2.44, 11.74], [4.47, 4.51, 11.79], [4.47, 11.34, 11.88], [3.0, 9.36, 12.12], [4.47, 7.54, 13.17], [4.47, 0.87, 13.19], [2.99, 5.45, 13.54], [2.97, 12.17, 13.61], [4.47, 10.13, 14.29], [4.47, 3.47, 14.3], [2.98, 1.54, 15.02], [3.0, 8.17, 15.05], [4.47, 6.13, 15.63], [4.47, 12.84, 15.65], [2.98, 10.85, 16.28], [2.98, 4.17, 16.28], [4.47, 8.88, 17.03], [4.47, 2.23, 17.08], [2.98, 6.83, 17.62], [2.98, 0.2, 17.64], [4.47, 11.52, 18.27], [4.47, 4.84, 18.26], [2.98, 9.54, 19.01], [2.98, 2.94, 19.11], [4.47, 7.52, 19.53], [4.47, 0.86, 19.6], [2.98, 12.17, 20.29], [2.98, 5.55, 20.36], [4.47, 10.26, 21.02], [5.97, 1.17, 2.05], [7.46, 3.22, 2.71], [7.46, 9.86, 2.73], [5.97, 11.8, 3.46], [5.97, 5.17, 3.46], [7.46, 7.2, 4.06], [7.46, 0.49, 4.09], [5.97, 2.49, 4.7], [5.98, 9.17, 4.72], [7.46, 4.46, 5.45], [7.46, 11.12, 5.52], [5.98, 6.5, 6.04], [5.96, 13.14, 6.07], [7.46, 1.82, 6.7], [7.49, 8.5, 6.72], [5.97, 3.8, 7.44], [5.96, 10.4, 7.54], [7.49, 5.84, 7.99], [7.45, 12.48, 8.03], [5.98, 1.16, 8.72], [5.93, 7.79, 8.72], [7.49, 3.09, 9.46], [7.42, 9.71, 9.65], [5.94, 5.15, 9.91], [5.97, 11.84, 10.05], [7.47, 0.54, 10.59], [7.15, 7.16, 10.82], [5.96, 2.44, 11.74], [7.42, 4.52, 11.8], [7.47, 11.3, 11.88], [5.95, 9.36, 12.12], [7.4, 7.55, 13.23], [7.46, 0.87, 13.19], [5.96, 5.46, 13.54], [5.98, 12.17, 13.61], [7.44, 10.12, 14.29], [7.46, 3.47, 14.3], [5.96, 1.54, 15.02], [5.95, 8.18, 15.05], [7.46, 6.14, 15.62], [7.46, 12.84, 15.66], [5.96, 10.85, 16.28], [5.97, 4.17, 16.28], [7.46, 8.88, 17.02], [7.46, 2.22, 17.08], [5.97, 6.83, 17.62], [5.96, 0.2, 17.64], [7.46, 11.52, 18.26], [7.46, 4.84, 18.27], [5.97, 9.54, 19.01], [5.97, 2.94, 19.11], [7.46, 7.52, 19.53], [7.46, 0.86, 19.6], [5.97, 12.17, 20.29], [5.97, 5.55, 20.36], [7.46, 10.26, 21.02], [0.0, 6.85, 11.71]], "top_of_the_easiest_route_A": [[0.0, 10.87, 0.19], [1.49, 8.79, 0.24], [1.49, 2.02, 0.32], [0.0, 4.01, 0.53], [1.49, 5.8, 1.63], [1.49, 12.46, 1.63], [0.0, 7.88, 1.98], [1.49, 3.63, 21.25], [0.0, 8.16, 21.51], [0.0, 1.5, 21.61], [1.49, 12.79, 22.15], [1.49, 6.19, 22.34], [2.98, 10.87, 0.19], [4.47, 8.79, 0.24], [4.47, 2.02, 0.32], [2.98, 4.01, 0.53], [4.47, 5.8, 1.63], [4.47, 12.46, 1.63], [2.98, 7.88, 1.98], [4.47, 3.63, 21.25], [2.98, 8.16, 21.51], [2.98, 1.5, 21.61], [4.47, 12.79, 22.15], [4.47, 6.19, 22.34], [5.97, 10.87, 0.19], [7.46, 8.79, 0.24], [7.46, 2.02, 0.32], [5.97, 4.01, 0.53], [7.46, 5.8, 1.63], [7.46, 12.46, 1.63], [5.97, 7.88, 1.98], [7.46, 3.63, 21.25], [5.97, 8.16, 21.51], [5.97, 1.5, 21.61], [7.46, 12.79, 22.15], [7.46, 6.19, 22.34], [0.0, 1.16, 2.05], [1.5, 3.22, 2.71], [1.5, 9.85, 2.75], [0.0, 11.79, 3.45], [0.01, 5.17, 3.47], [1.51, 7.2, 4.06], [1.5, 0.49, 4.08], [0.01, 2.49, 4.69], [0.01, 9.15, 4.74], [1.5, 4.46, 5.44], [1.5, 11.11, 5.48], [0.02, 6.5, 6.06], [0.01, 13.13, 6.05], [1.5, 1.8, 6.69], [1.52, 8.49, 6.75], [0.02, 3.78, 7.42], [-0.02, 10.42, 7.47], [1.51, 5.82, 7.98], [1.5, 12.47, 8.01], [0.01, 1.12, 8.7], [0.11, 7.78, 8.94], [1.49, 3.01, 9.42], [1.59, 9.96, 9.29], [0.03, 5.08, 9.95], [-0.02, 11.85, 10.06], [1.5, 0.52, 10.58], [1.67, 6.78, 11.02], [-0.01, 2.39, 11.7], [1.5, 4.36, 11.81], [1.47, 11.3, 11.86], [-0.1, 9.39, 12.26], [1.45, 7.56, 13.26], [1.47, 0.88, 13.19], [0.0, 5.45, 13.53], [-0.02, 12.17, 13.61], [1.46, 10.14, 14.31], [1.48, 3.48, 14.36], [-0.02, 1.54, 15.03], [-0.04, 8.19, 15.06], [1.47, 6.14, 15.63], [1.47, 12.84, 15.66], [-0.02, 10.86, 16.29], [-0.02, 4.18, 16.3], [1.47, 8.89, 17.03], [1.48, 2.23, 17.08], [-0.02, 6.84, 17.62], [-0.01, 0.21, 17.64], [1.48, 11.52, 18.27], [1.48, 4.85, 18.27], [-0.01, 9.55, 19.01], [-0.01, 2.94, 19.12], [1.48, 7.52, 19.53], [1.48, 0.86, 19.6], [-0.0, 12.18, 20.29], [-0.0, 5.55, 20.37], [1.49, 10.26, 21.03], [2.99, 1.17, 2.05], [4.48, 3.22, 2.71], [4.48, 9.85, 2.75], [2.99, 11.79, 3.45], [2.99, 5.17, 3.47], [4.49, 7.19, 4.07], [4.48, 0.49, 4.08], [3.0, 2.49, 4.69], [3.0, 9.15, 4.74], [4.49, 4.46, 5.45], [4.52, 11.12, 5.46], [3.0, 6.5, 6.07], [3.0, 13.13, 6.05], [4.49, 1.81, 6.68], [4.49, 8.46, 6.75], [3.0, 3.78, 7.42], [3.06, 10.43, 7.44], [4.5, 5.84, 7.98], [4.49, 12.47, 8.02], [3.0, 1.13, 8.7], [3.01, 7.77, 8.95], [4.52, 3.01, 9.44], [4.5, 9.72, 9.63], [3.04, 5.03, 9.88], [3.0, 11.86, 10.05], [4.51, 0.52, 10.58], [4.52, 6.99, 10.85], [3.0, 2.38, 11.7], [4.47, 4.47, 11.8], [4.45, 11.28, 11.88], [2.84, 9.25, 11.78], [4.41, 7.57, 13.18], [4.46, 0.88, 13.19], [2.96, 5.46, 13.52], [2.96, 12.16, 13.6], [4.46, 10.13, 14.3], [4.46, 3.48, 14.32], [2.97, 1.54, 15.02], [2.96, 8.19, 15.04], [4.45, 6.13, 15.61], [4.45, 12.85, 15.66], [2.96, 10.86, 16.27], [2.97, 4.17, 16.3], [4.46, 8.89, 17.03], [4.46, 2.23, 17.08], [2.97, 6.84, 17.61], [2.97, 0.21, 17.64], [4.45, 11.53, 18.27], [4.46, 4.85, 18.27], [2.97, 9.54, 19.01], [2.98, 2.94, 19.12], [4.47, 7.52, 19.53], [4.47, 0.86, 19.6], [2.98, 12.18, 20.29], [2.98, 5.56, 20.36], [4.47, 10.26, 21.03], [5.97, 1.17, 2.05], [7.46, 3.22, 2.71], [7.46, 9.85, 2.75], [5.97, 11.79, 3.44], [5.97, 5.17, 3.47], [7.47, 7.2, 4.06], [7.47, 0.49, 4.08], [5.98, 2.49, 4.7], [5.98, 9.14, 4.74], [7.47, 4.46, 5.45], [7.45, 11.11, 5.48], [5.99, 6.5, 6.07], [5.98, 13.13, 6.06], [7.48, 1.81, 6.68], [7.49, 8.47, 6.76], [5.98, 3.78, 7.42], [5.99, 10.38, 7.53], [7.5, 5.81, 7.99], [7.46, 12.46, 8.02], [5.99, 1.13, 8.7], [6.01, 7.76, 8.89], [7.48, 3.03, 9.44], [7.5, 9.71, 9.66], [6.01, 5.11, 9.93], [5.96, 11.81, 10.03], [7.45, 0.52, 10.58], [7.46, 7.06, 10.87], [5.97, 2.43, 11.73], [7.46, 4.49, 11.81], [7.4, 11.35, 11.9], [5.93, 9.33, 12.08], [7.4, 7.53, 13.23], [7.44, 0.87, 13.19], [5.95, 5.45, 13.53], [5.92, 12.17, 13.62], [7.38, 10.15, 14.35], [7.44, 3.49, 14.32], [5.95, 1.54, 15.03], [5.92, 8.17, 15.04], [7.44, 6.13, 15.62], [7.44, 12.85, 15.66], [5.94, 10.86, 16.3], [5.95, 4.17, 16.29], [7.43, 8.88, 17.03], [7.44, 2.23, 17.09], [5.95, 6.84, 17.62], [5.95, 0.21, 17.64], [7.45, 11.53, 18.28], [7.44, 4.85, 18.27], [5.96, 9.55, 19.01], [5.96, 2.94, 19.12], [7.45, 7.52, 19.53], [7.45, 0.86, 19.6], [5.96, 12.18, 20.29], [5.96, 5.55, 20.37], [7.45, 10.26, 21.03], [0.91, 8.58, 10.75]]}, "run_times": ["search for forms and paths on the learned potential PET-MAD (205 atoms): 5,481 s on 16 vCPUs (Intel Xeon).", "r²SCAN relaxations of forms, paths and saddles in the DFT code, 10 runs (205 atoms): 22 to 103 s each on one H100.", "force constants on the learned potential PET-MAD, from which DFT's optimiser starts, 8 runs (205 atoms): 56 to 276 s each on 8 vCPUs (AMD EPYC, Intel Xeon).", "search for forms and paths on the learned potential PET-MAD, 9 runs (129 to 205 atoms): 3 to 326 s each on 8 vCPUs (AMD EPYC, Intel Xeon).", "r²SCAN single point, with a search for lower electronic states, in the DFT code, 16 runs (129 to 205 atoms): 32 to 68 s each on one H100.", "PBEsol stresses of the perfect crystal, for its lattice, in the DFT code (2 atoms): 5 s on 16 vCPUs (AMD EPYC).", "PBEsol single point, with a search for lower electronic states, in the DFT code, 6 runs (129 to 205 atoms): 18 to 29 s each on one H100.", "RPBE stresses of the perfect crystal, for its lattice, in the DFT code (2 atoms): 5 s on 16 vCPUs (AMD EPYC).", "RPBE single point, with a search for lower electronic states, in the DFT code, 6 runs (129 to 205 atoms): 22 to 29 s each on one H100.", "r²SCAN single point, with a search for lower electronic states, in the DFT code, 2 runs (128 to 204 atoms): 28 to 44 s each on one H200.", "PBEsol single point, with a search for lower electronic states, in the DFT code, 2 runs (128 to 204 atoms): 17 to 28 s each on one H200.", "RPBE single point, with a search for lower electronic states, in the DFT code, 2 runs (128 to 204 atoms): 17 to 23 s each on one H200.", "r²SCAN relaxations of forms, paths and saddles in the DFT code, 2 runs (129 atoms): 374 to 382 s each on 8 vCPUs (AMD EPYC 9755)."]}